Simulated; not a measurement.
{"series": "OH replaced by Cl, on amorphous HfO₂ with 6.7 OH per nm²", "what_changes": "the coverage", "about": "These values are gathered from the members' own records, and the series may have further members that aren't given here. A pair of members is compared in the methods that have both. The methods disagree on it if two put it in opposite orders, each by more than any stated margin, and it's otherwise too close to tell if one is within that margin. Signs are counted likewise. A percentage is null where the mean size is within the margin. Agreement between methods doesn't show that they're right.", "quantities": [{"quantity": "the mean energy of OH(surface) + HCl(g) → Cl(surface) + H₂O(g), in eV", "methods_and_checks": ["r²SCAN+rVV10, on the lowest structures that a search on learned potentials and DFT's relaxations found. A mean or a change counts from the starting surface. RPBE, rev-vdW-DF2 and HSE06 are single points on the r²SCAN+rVV10 structures and lattice, and of those only rev-vdW-DF2 has dispersion. The cell keeps the untreated lattice, so a modified layer can be strained. Energies have no zero-point, thermal or spin–orbit terms, and none is a barrier. These values haven't been checked against measurements."], "members": [{"member": "0.8 per nm²", "note": "The added atoms lie on the surface, and break none of its back bonds.", "r²SCAN+rVV10": -0.69, "RPBE": -0.64, "rev-vdW-DF2": -0.64, "HSE06": -0.72}, {"member": "1.7 per nm²", "note": "Back bonds broken in the cell, besides those of the atoms that were exchanged: 1. Added atoms that lie beneath a neighbour: 0. New bonds among the surface's own atoms: 2 Hf–O.", "r²SCAN+rVV10": -0.54, "RPBE": -0.51, "rev-vdW-DF2": -0.49, "HSE06": -0.51}, {"member": "3.3 per nm²", "note": "Back bonds broken in the cell, besides those of the atoms that were exchanged: 1. Added atoms that lie beneath a neighbour: 0. New bonds among the surface's own atoms: 2 Hf–O.", "r²SCAN+rVV10": -0.41, "RPBE": -0.36, "rev-vdW-DF2": -0.37, "HSE06": -0.39}, {"member": "5.0 per nm²", "note": "Back bonds broken in the cell, besides those of the atoms that were exchanged: 1. Added atoms that lie beneath a neighbour: 0. New bonds among the surface's own atoms: 1 Hf–O.", "r²SCAN+rVV10": -0.25, "RPBE": -0.23, "rev-vdW-DF2": -0.23, "HSE06": -0.25}, {"member": "6.7 per nm²", "note": "Back bonds broken in the cell, besides those of the atoms that were exchanged: 2. Added atoms that lie beneath a neighbour: 0. New bonds among the surface's own atoms: 1 Hf–O.", "r²SCAN+rVV10": -0.08, "RPBE": -0.05, "rev-vdW-DF2": -0.07, "HSE06": -0.08}], "agreement": {"margin": 0.03, "all methods": {"on_each_member's_sign": {"agree": 5, "disagree": 0}, "on_each_pair's_order": {"agree": 10, "disagree": 0}}, "RPBE against r²SCAN+rVV10": {"on_each_member's_sign": {"agree": 5, "disagree": 0}, "on_each_pair's_order": {"agree": 10, "disagree": 0}, "mean_difference": 0.036, "mean_absolute_difference_as_percent_of_the_mean_size": 9.1, "mean_absolute_difference_in_changes_between_members_as_percent_of_their_mean_size": 5.3}, "rev-vdW-DF2 against r²SCAN+rVV10": {"on_each_member's_sign": {"agree": 5, "disagree": 0}, "on_each_pair's_order": {"agree": 10, "disagree": 0}, "mean_difference": 0.034, "mean_absolute_difference_as_percent_of_the_mean_size": 8.6, "mean_absolute_difference_in_changes_between_members_as_percent_of_their_mean_size": 7.3}, "HSE06 against r²SCAN+rVV10": {"on_each_member's_sign": {"agree": 5, "disagree": 0}, "on_each_pair's_order": {"agree": 10, "disagree": 0}, "mean_difference": 0.004, "mean_absolute_difference_as_percent_of_the_mean_size": 4.1, "mean_absolute_difference_in_changes_between_members_as_percent_of_their_mean_size": 9.3}}}, {"quantity": "the rise of the vacuum level over the slab's inside, in eV", "methods_and_checks": [{"for": ["0.8 per nm²"], "about": "r²SCAN+rVV10, on the lowest structures that a search on learned potentials and DFT's relaxations found. A mean or a change counts from the starting surface. RPBE, rev-vdW-DF2 and HSE06 are single points on the r²SCAN+rVV10 structures and lattice, and of those only rev-vdW-DF2 has dispersion. The cell keeps the untreated lattice, so a modified layer can be strained. Energies have no zero-point, thermal or spin–orbit terms, and none is a barrier. These values haven't been checked against measurements."}, {"for": ["1.7 per nm²", "3.3 per nm²", "5.0 per nm²", "6.7 per nm²"], "about": "r²SCAN+rVV10, on the lowest structures that a search on learned potentials and DFT's relaxations found. A mean or a change counts from the starting surface. RPBE, rev-vdW-DF2 and HSE06 are single points on the r²SCAN+rVV10 structures and lattice, and of those only rev-vdW-DF2 has dispersion. The cell keeps the untreated lattice, so a modified layer can be strained. Energies have no zero-point, thermal or spin–orbit terms, and none is a barrier. These values haven't been checked against measurements. A rebuilt layer's shift of levels depends on the structure that its search ended in, which all the methods share. In 76 such layers a second search moved it by a mean 22% (0.24 eV) in r²SCAN+rVV10, and by up to 2 eV, with a change of sign. It moved 78 plain overlayers' shifts by a mean 4%, and seven of those by 0.05 to 0.5 eV."}], "members": [{"member": "0.8 per nm²", "r²SCAN+rVV10": 0.63, "RPBE": 0.62, "rev-vdW-DF2": 0.61, "HSE06": 0.63}, {"member": "1.7 per nm²", "r²SCAN+rVV10": 0.57, "RPBE": 0.57, "rev-vdW-DF2": 0.56, "HSE06": 0.58}, {"member": "3.3 per nm²", "r²SCAN+rVV10": 1.42, "RPBE": 1.41, "rev-vdW-DF2": 1.37, "HSE06": 1.42}, {"member": "5.0 per nm²", "r²SCAN+rVV10": 2.0, "RPBE": 1.96, "rev-vdW-DF2": 1.92, "HSE06": 2.01}, {"member": "6.7 per nm²", "r²SCAN+rVV10": 2.23, "RPBE": 2.18, "rev-vdW-DF2": 2.13, "HSE06": 2.25}], "agreement": {"margin": 0.03, "all methods": {"on_each_member's_sign": {"agree": 5, "disagree": 0}, "on_each_pair's_order": {"agree": 10, "disagree": 0}}, "RPBE against r²SCAN+rVV10": {"on_each_member's_sign": {"agree": 5, "disagree": 0}, "on_each_pair's_order": {"agree": 10, "disagree": 0}, "mean_difference": -0.022, "mean_absolute_difference_as_percent_of_the_mean_size": 1.6, "mean_absolute_difference_in_changes_between_members_as_percent_of_their_mean_size": 2.8}, "rev-vdW-DF2 against r²SCAN+rVV10": {"on_each_member's_sign": {"agree": 5, "disagree": 0}, "on_each_pair's_order": {"agree": 10, "disagree": 0}, "mean_difference": -0.052, "mean_absolute_difference_as_percent_of_the_mean_size": 3.8, "mean_absolute_difference_in_changes_between_members_as_percent_of_their_mean_size": 5.1}, "HSE06 against r²SCAN+rVV10": {"on_each_member's_sign": {"agree": 5, "disagree": 0}, "on_each_pair's_order": {"agree": 10, "disagree": 0}, "mean_difference": 0.008, "mean_absolute_difference_as_percent_of_the_mean_size": 0.6, "mean_absolute_difference_in_changes_between_members_as_percent_of_their_mean_size": 1.1}}}, {"quantity": "the energy to take off HfCl₄(g), in eV", "methods_and_checks": ["r²SCAN+rVV10. Each value is one local removal from the lowest structure that a search found, with ligands from within 5 Å. What stays behind was only relaxed, so a value is an upper bound, and can jump by several eV between members with the atom that was within reach and how well its hole heals. All the methods share those structures, so their agreement doesn't make such a jump a trend in etching. None has been checked against a measurement. RPBE, rev-vdW-DF2 and HSE06 are single points on the r²SCAN+rVV10 structures and lattice, and of those only rev-vdW-DF2 has dispersion. The cell keeps the untreated lattice, so a modified layer can be strained. Energies have no zero-point, thermal or spin–orbit terms, and none is a barrier."], "members": [{"member": "3.3 per nm²", "note": "Bonds cut: 5 Hf–O and 4 Hf–Cl. It had 2 of its 4 ligands, and took 2 from other atoms. With the rest in its lowest known form it would be 5.56 eV in r²SCAN+rVV10.", "r²SCAN+rVV10": 7.55, "RPBE": 4.83, "rev-vdW-DF2": 6.73, "HSE06": 6.39}, {"member": "5.0 per nm²", "note": "Bonds cut: 6 Hf–O and 7 Hf–Cl. It had 1 of its 4 ligands, and took 3 from other atoms.", "r²SCAN+rVV10": 7.39, "RPBE": 3.2, "rev-vdW-DF2": 6.38, "HSE06": 5.55}, {"member": "6.7 per nm²", "note": "Bonds cut: 2 Hf–O and 7 Hf–Cl. It had 4 of its 4 ligands, but by the net change it left 2 of those behind, and took 2 from other atoms.", "r²SCAN+rVV10": 4.69, "RPBE": 2.09, "rev-vdW-DF2": 4.05, "HSE06": 3.61}], "agreement": {"margin": 0.03, "all methods": {"on_each_member's_sign": {"agree": 3, "disagree": 0}, "on_each_pair's_order": {"agree": 3, "disagree": 0}}, "RPBE against r²SCAN+rVV10": {"on_each_member's_sign": {"agree": 3, "disagree": 0}, "on_each_pair's_order": {"agree": 3, "disagree": 0}, "mean_difference": -3.17, "mean_absolute_difference_as_percent_of_the_mean_size": 48.4, "mean_absolute_difference_in_changes_between_members_as_percent_of_their_mean_size": 55.6}, "rev-vdW-DF2 against r²SCAN+rVV10": {"on_each_member's_sign": {"agree": 3, "disagree": 0}, "on_each_pair's_order": {"agree": 3, "disagree": 0}, "mean_difference": -0.823, "mean_absolute_difference_as_percent_of_the_mean_size": 12.6, "mean_absolute_difference_in_changes_between_members_as_percent_of_their_mean_size": 12.9}, "HSE06 against r²SCAN+rVV10": {"on_each_member's_sign": {"agree": 3, "disagree": 0}, "on_each_pair's_order": {"agree": 3, "disagree": 0}, "mean_difference": -1.36, "mean_absolute_difference_as_percent_of_the_mean_size": 20.8, "mean_absolute_difference_in_changes_between_members_as_percent_of_their_mean_size": 26.6}}}]}